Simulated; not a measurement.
{"formula": "Hf3NiGa2Al3", "space_group": "P-62m", "property": "plasma frequency and Fermi velocity", "method": {"name": "r²SCAN", "program": "The DFT code and BoltzTraP2 26.3.1", "known_error": "In our tests on 28 metals, its plasma frequencies missed the measured ones by 13% in the median and were mostly too high, most of all in the magnets Fe and FeSn, at 1.7 and 2.6 times the measured."}, "notes": ["BoltzTraP2 interpolated the bands from 126 irreducible k-points. The sums over the Fermi surface are at 300 K, without spin–orbit coupling. The plasma frequency is Drude's, unscreened. All electrons are taken to have one mean free path λ, which isn't calculated. Correlations that make electrons heavier are left out."], "structure": {"cell": {"a": 6.604, "c": 3.925}, "sites": [["Hf", "3f", 0.4026, 0, 0], ["Ni", "1a", 0, 0, 0], ["Ga", "2d", "1/3", "2/3", 0.5], ["Al", "3g", 0.7625, 0, 0.5]], "relaxed_in": "r²SCAN", "starting_structure": "a guess, made by putting other elements into another crystal's structure, and relaxing or resizing it with learned potentials"}, "values": {"plasma_frequency_eV": 3.39, "rms_fermi_velocity_1e5_m_per_s": 3.41, "resistivity_times_mean_free_path_1e-16_ohm_m2": 15.9, "lowest_plasma_frequency_eV": 2.67, "highest_plasma_frequency_eV": 3.69, "resistivity_times_mean_free_path_along_best_axis_1e-16_ohm_m2": 13.6, "resistivity_times_mean_free_path_along_worst_axis_1e-16_ohm_m2": 24.4}, "ground_state": {"method": "r²SCAN", "program": "dft", "energy_above_hull_meV_per_atom": 8, "magnetic_order": "none"}, "notes_on_the_results": {"notes": ["The plasma frequency is 3.69 eV in the ab plane and 2.67 along c, with a root mean square of 3.39. On their own k-mesh, these sums have 0.62 states per eV and atom at the Fermi level.", "The resistivity times λ is 13.6 × 10⁻¹⁶ Ω m² in the ab plane and 24.4 along c, with a harmonic mean of 15.9."]}, "run_times": {"this_property": ["r²SCAN single point with band energies, 2 runs (9 atoms, 360 k-points): 28 s (bands at 56 k-points) and 38 s (bands at 126 k-points) on 4 vCPUs (AMD EPYC).", "r²SCAN single point with band energies (9 atoms, 360 k-points, bands at 320 k-points): 18 s on 16 vCPUs (AMD EPYC).", "BoltzTraP2, band interpolation and Boltzmann transport, 2 runs (9 atoms, 3 bands): 3 s (126 irreducible k-points) and 4 s (56 irreducible k-points) on 4 vCPUs (AMD EPYC).", "Together these used 9.7 vCPU-minutes."]}}